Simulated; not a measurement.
{"property": "structure and energy of a dislocation's core", "host": "InAs", "host_structure": "zinc-blende", "dislocation": "perfect 60° dislocation", "burgers_vector": "1/2⟨110⟩, 4.32 Å long", "line": "⟨110⟩", "glide_plane": "{111}", "form": "first core: shuffle set, reconstructed, split or spread over 7 Å; second core: another bonding, which relaxed from the start 'shuffle set, reconstructed', split or spread over 7 Å", "series": "The perfect 60° dislocation by host and by form, and the dislocations of InAs.", "cell": "A periodic cell of 288 atoms, 8.6 Å long along the line, has two straight dislocations of opposite sign. Each lies 20 Å from the nearest other, and the cell was strained to cancel its mean stress, except along the line. They were begun undissociated, and the cell is too small for widely split partials. The two cores are chemically unlike, and can carry opposite charges, which shifts each one's electrostatic potential.", "method": "Plane-wave PAW DFT, at 0 K, with no vibrations or spin–orbit coupling. Every run has a cutoff of 330 eV (the middle of its fade, and below the program's default for many elements), with the DFT code's larger frozen core for As, and Gaussian smearing of 0.01 eV. r²SCAN relaxed the structures, at its own lattice. The values in HSE06 and LAK are single points on those, scaled for LAK to its own volume. Each supercell's energy follows the DFT code's search for lower electronic states, magnetic ones included. Forces are under 0.005 eV/Å on a 1×1×2 k-mesh that is shifted by a quarter step. The final energies and bands are on Γ-centred meshes, of 1×1×6 in r²SCAN and LAK, and 1×1×4 in HSE06.", "search": "Classical potentials, fitted to other crystals of this sort or to this one, relaxed 9527 starts from elasticity, some after heating. DFT relaxed 4 of their low or well-known forms. The learned potential PET-MAD then relaxed 320 random leaps from the lowest, and DFT relaxed 2 of its other forms. Only neutral, stoichiometric cells of this period were tried.", "definition": "Energies are for each Å of one dislocation, as the mean of the two. The excess is over the same atoms in the perfect crystal, and depends on this cell. The core's energy is that less the array's anisotropic elastic energy, such that a lone dipole of width d along x has 2 E_core + 2 K ln(d/b). So it depends on the choice of b as the core's radius. The excess volume is the cell's over the crystal's for the same atoms, at the crystal's length along the line. Forms are compared by the core's energy, with r²SCAN's elastic energies in every method.", "known_errors": "This kind of calculation missed its check against measurements. Only 4 of 11 HSE06 level depths were within a factor of 1.5 (median error 61%), and those of partials in CdTe, ZnSe and GaN, which charge each other in these cells, were 680–850% too deep. r²SCAN matched 9 of 11 imaged forms, no better than guessing, missing AlN's edge and GaN's mixed core. Two spacings in CdTe were 1% and 11% too wide. Energies and bond lengths are unchecked. For the lowest forms of 12 partials and Lomer dislocations, a cell with 1.8 times the atoms changed the core's energy by 0.005 eV/Å (2%) on average, and the array's HSE06 gap by 0.05 eV (5%). Split and metallic cores can change several times as much. In 19 random cases, twice as many leaps from another seed found a lower form twice, by up to 0.015 eV/Å (4%), and once missed the first search's, by 0.07 eV/Å (12%). In 58 tests of r²SCAN, PBEsol and RPBE on small cells, these settings gave forces within 0.5% of those at 600 eV with the default cores.", "doubts": ["Some of these results are doubtful; see the notes after them."], "excess_energy_eV_per_ang": {"r²SCAN": 0.838, "HSE06": 0.87, "LAK": 0.901}, "agreement": "They span 0.063 eV/Å, or 7% of their mean size.", "in_r²SCAN": {"core_energy_eV_per_ang": 0.345, "elastic_energy_eV_per_ang": 0.493, "prefactor_K_eV_per_ang": 0.345, "excess_volume_ang3_per_ang": -0.4, "crystal": {"lattice_ang": {"a": 6.11}, "stiffness_GPa": {"C11": 83, "C12": 45, "C44": 38}}}, "forms": {"energy_over_r²SCAN's_lowest_form_eV_per_ang": {"glide set, with a 5/7 ring and a single period (rings as seen along the line)": {"r²SCAN": 0.0, "HSE06": 0.0, "LAK": 0.0}, "In core: glide set, with a 5/7 ring and a single period; As core: another bonding, which relaxed from the start 'glide set, with a 5/7 ring and its core atoms paired along the line' (rings as seen along the line)": {"r²SCAN": 0.012, "HSE06": 0.01, "LAK": 0.013}, "first core: shuffle set, reconstructed, split or spread over 7 Å; second core: another bonding, which relaxed from the start 'shuffle set, reconstructed', split or spread over 7 Å": {"r²SCAN": 0.108, "HSE06": 0.119, "LAK": 0.128}}, "agreement": "No method puts another form more than 0.005 eV/Å below r²SCAN's lowest.", "starts_that_gave_no_form_of_their_own": {"shuffle set, with a fivefold column": "The two dislocations glided towards each other."}}, "Kohn_Sham_levels": {"about": "In eV above the perfect crystal's valence edge, as the potential at the atoms farthest from the cores places it, and at the mesh's k-points. They include the shifts from the array's strain. Where has_gap is false, bands overlap or are partly filled. bands has up to four filled and four empty ones that reach into the gap (in a magnetic cell each is one spin's), each as its lowest and highest level, its filling, and at its end nearest mid-gap its shares within 2.3 bonds of the first core and the second core (where an even spread gives 0.12).", "r²SCAN": {"crystal's_gap": 0.08, "highest_filled_level": 0.22, "lowest_empty_level": 0.26, "has_gap": true, "sum_of_the_moments'_sizes_muB": 0.6}, "HSE06": {"crystal's_gap": 0.36, "highest_filled_level": 0.24, "lowest_empty_level": 0.41, "has_gap": true, "sum_of_the_moments'_sizes_muB": 1.01, "bands": [[0.09, 0.14, 1.0, 0.01, 0.78], [0.09, 0.14, 1.0, 0.02, 0.77], [0.13, 0.22, 1.0, 0.02, 0.62], [0.13, 0.24, 1.0, 0.78, 0.02]]}, "LAK": {"crystal's_gap": 0.26, "highest_filled_level": 0.23, "lowest_empty_level": 0.39, "has_gap": true, "sum_of_the_moments'_sizes_muB": 1.33}}, "structure_in_r²SCAN": {"about": "z is along the line, and y normal to {111}. The atoms nearest to a core are given as element, x, y and z in Å from its middle, and Löwdin charge in e (less the cell's mean). Atoms count as bonded within 1.2 times the crystal's bond, and like ones that share no unlike neighbour within 1.22 times their covalent radii's sum and 1.4 bonds (1.5 if both lack a neighbour).", "cell_ang": [[20.37, -21.11, -1.02], [24.6, 21.11, 0.65], [0.0, 0.0, 8.64]], "first core": {"period_ang": 4.32, "in_8.64_ang_of_line": {"rings_of_3_4_5_or_7_atoms": {"5": 10, "7": 4}, "atoms_without_their_four_usual_neighbours": {"As bonded to 1 As and 3 In": 4, "In bonded to 3 As and 1 In": 2, "In bonded to 4 As and 1 In": 2}}, "shortest_and_longest_bonds_ang": {"In–As": [2.59, 2.97], "As–As": [2.45, 2.45], "In–In": [2.88, 2.9]}, "least_and_greatest_bond_angle_deg": [77, 156], "least_and_greatest_Voronoi_volume_percent_over_the_crystal's": [-6.0, 10.2], "electron's_potential_energy_around_it_over_the_far_atoms'_eV": 0.01, "atoms": ["In -0.47 0.68 0.23 0.15", "In -0.46 0.69 4.56 0.15", "As 0.07 -1.13 2.52 -0.12", "As 0.07 -1.14 6.83 -0.13", "In 2.11 1.58 5.50 0.18", "In 2.11 1.58 1.19 0.19", "As -3.08 0.37 4.61 -0.26", "As -3.09 0.37 0.29 -0.26", "In 2.55 -1.93 7.41 0.26", "In 2.56 -1.93 3.08 0.26", "As 3.25 0.60 7.65 -0.25", "As 3.25 0.60 3.33 -0.25", "As -1.56 -2.96 2.63 -0.14", "As -1.55 -2.97 6.96 -0.14", "As -1.04 3.49 8.11 -0.26", "As -1.04 3.50 3.79 -0.26", "In -2.97 -2.25 4.77 0.25", "In -2.98 -2.25 0.45 0.25", "In -4.36 1.24 6.73 0.28", "In -4.36 1.24 2.41 0.28", "As 3.53 -3.10 5.24 -0.27", "As 3.54 -3.10 0.92 -0.27", "As 2.45 4.13 5.77 -0.27", "As 2.44 4.14 1.46 -0.27", "In 1.17 4.87 7.96 0.26", "In 1.17 4.88 3.64 0.26"]}, "second core": {"period_ang": 8.64, "in_8.64_ang_of_line": {"rings_of_3_4_5_or_7_atoms": {"5": 5, "7": 2}, "atoms_without_their_four_usual_neighbours": {"As bonded to 1 As and 3 In": 2, "As bonded to 3 In": 1, "In bonded to 3 As": 1, "In bonded to 3 As and 1 In": 4}}, "shortest_and_longest_bonds_ang": {"In–As": [2.56, 2.82], "As–As": [2.51, 2.51], "In–In": [2.81, 2.91]}, "least_and_greatest_bond_angle_deg": [86, 147], "least_and_greatest_Voronoi_volume_percent_over_the_crystal's": [-8.5, 11.3], "electron's_potential_energy_around_it_over_the_far_atoms'_eV": 0.05, "atoms": ["In 1.07 0.00 6.15 0.18", "In 1.41 -0.74 2.46 0.15", "As -0.93 1.35 0.93 -0.31", "As -1.26 1.21 5.33 -0.28", "As -0.13 -1.99 7.57 -0.13", "In -1.89 -1.07 0.77 0.23", "As -0.87 -2.09 2.94 -0.27", "In -2.22 -1.11 4.88 0.33", "As 1.99 -2.16 0.25 -0.13", "As 2.35 -1.89 4.66 -0.28", "In -2.17 2.26 3.05 0.27", "In -2.29 2.25 7.56 0.26", "In 2.68 1.84 2.03 0.19", "In 2.93 2.11 6.29 0.17", "As 4.24 1.48 8.51 -0.26", "In 4.46 -1.14 8.40 0.28", "As 4.35 1.53 4.14 -0.28", "In -0.89 -4.57 7.08 0.26", "In -1.04 -4.69 2.77 0.28", "As -4.35 -2.03 0.81 -0.26", "In 4.76 -1.07 4.28 0.25", "As -4.55 -2.13 5.24 -0.26"]}}, "notes_on_the_results": {"doubts": ["In r²SCAN this cell has little or no gap, so its energy and structure may depend on the few k-points along the line, and a hybrid's gap or moments there can be false.", "A core is split or spread over 7 Å, so its parts lie nearer to the other dislocation than its middle does, and its energy depends on this cell more than a compact one's.", "The DFT code warned of gap_may_close in HSE06."]}, "run_times": ["r²SCAN relaxations of a clean dipole's atoms and cell, in the DFT code, 6 runs (288 atoms): 38 to 101 s each on one H200.", "r²SCAN single point of a clean dipole, with a search for lower electronic states, in the DFT code (288 atoms): 119 s on one H200.", "HSE06 single point of a clean dipole, with a search for lower electronic states, in the DFT code (288 atoms): 178 s on one H200.", "LAK single point of a clean dipole, with a search for lower electronic states, in the DFT code (288 atoms): 107 s on one H200.", "a search for other forms of the cores, with the learned potential PET-MAD, 2 runs (288 atoms): 566 to 586 s each on 16 vCPUs (AMD EPYC).", "r²SCAN single point of the perfect supercell, with a search for lower electronic states, in the DFT code (288 atoms): 27 s on one H200.", "HSE06 single point of the perfect supercell, with a search for lower electronic states, in the DFT code (288 atoms): 36 s on one H200.", "LAK single point of the perfect supercell, with a search for lower electronic states, in the DFT code (288 atoms): 32 s on one H100."]}